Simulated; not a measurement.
{"formula": "Mn2Ta9S6", "space_group": "P-62m", "property": "altermagnetism and spin splitting", "method": {"name": "r²SCAN", "program": "dft", "known_error": "Its classing of a given order agreed with a second analysis for all 137 antiferromagnets in our tests, so it is as sure as the calculated order and structure."}, "notes": ["The values leave out spin–orbit coupling.", "The remaining notes are on the crystal's structure and ground state.", "r²SCAN can give a metal moments that are too large, or that the real one lacks, and can choose the wrong order."], "values": {"is_altermagnet": false, "largest_spin_moment_within_a_sphere_μB": 0.94, "best_other_order_less_best_altermagnet_meV_per_magnetic_atom": -11}, "structure": {"cell": {"a": 10.389, "c": 3.277}, "sites": [["Mn", "2c", "1/3", "2/3", 0], ["Ta", "3f", 0.4597, 0, 0], ["Ta", "6k", 0.1986, 0.7367, 0.5], ["S", "3f", 0.7067, 0, 0], ["S", "3g", 0.2779, 0, 0.5]], "relaxed_in": "r²SCAN", "starting_structure": "a guess, made by putting other elements into another crystal's structure, and relaxing or resizing it with learned potentials"}, "ground_state": {"method": "r²SCAN", "program": "dft", "energy_above_hull_meV_per_atom": 35, "magnetic_order": "antiferromagnetic"}, "notes_on_the_results": {"notes": ["In the calculated order, spins are parallel out to 3.28 Å, and opposed in 1/3 of the Mn–Mn pairs at 6.00 Å and in none at 6.55 Å. The real crystal's pattern can be another.", "It isn't an altermagnet, since a translation takes one spin's atoms to the other's, which makes the two spins' bands the same at every k-point. Of the orders that were searched, the best altermagnet lies 11 meV per Mn higher. That compares the best order of each sort on the structure and k-points of the search's rougher runs, and so leaves out what each gains by relaxing."]}}